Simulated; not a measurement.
{"formula": "Ti4Mn3Ru", "space_group": "P4/mmm", "property": "plasma frequency and Fermi velocity", "method": {"name": "r²SCAN", "program": "The DFT code and BoltzTraP2 26.3.1", "known_error": "In our tests on 28 metals, its plasma frequencies missed the measured ones by 13% in the median and were mostly too high, most of all in the magnets Fe and FeSn, at 1.7 and 2.6 times the measured."}, "notes": ["BoltzTraP2 interpolated the bands from 432 irreducible k-points. The sums over the Fermi surface are at 300 K, without spin–orbit coupling. The plasma frequency is Drude's, unscreened. All electrons are taken to have one mean free path λ, which isn't calculated. Correlations that make electrons heavier are left out.", "These are the figures of the magnetic order that is given, and can change much with that order.", "The remaining notes are on the crystal's structure and ground state.", "r²SCAN can give a metal moments that are too large, or that the real one lacks, and can choose the wrong order."], "structure": {"cell": {"a": 3.038, "c": 12.112}, "sites": [["Ti", "2g", 0, 0, 0.1303], ["Ti", "2g", 0, 0, 0.3731], ["Mn", "1c", 0.5, 0.5, 0], ["Mn", "2h", 0.5, 0.5, 0.248], ["Ru", "1d", 0.5, 0.5, 0.5]], "relaxed_in": "r²SCAN", "starting_structure": "a guess, made by putting other elements into another crystal's structure, and relaxing or resizing it with learned potentials"}, "values": {"plasma_frequency_eV": 4.19, "rms_fermi_velocity_1e5_m_per_s": 3.76, "resistivity_times_mean_free_path_1e-16_ohm_m2": 11.4, "lowest_plasma_frequency_eV": 2.91, "highest_plasma_frequency_eV": 4.7, "resistivity_times_mean_free_path_along_best_axis_1e-16_ohm_m2": 8.77, "resistivity_times_mean_free_path_along_worst_axis_1e-16_ohm_m2": 29.2, "spin_polarisation_of_current_percent": -31}, "ground_state": {"method": "r²SCAN", "program": "dft", "energy_above_hull_meV_per_atom": 0, "magnetic_order": "ferrimagnetic"}, "notes_on_the_results": {"notes": ["The plasma frequency is 4.70 eV in the ab plane and 2.91 along c, with a root mean square of 4.19.", "The resistivity times λ is 8.77 × 10⁻¹⁶ Ω m² in the ab plane and 29.2 along c, with a harmonic mean of 11.4.", "The mean plasma frequency is 2.45 eV for the majority spin and 3.40 eV for the minority spin, which add in squares. In these sums the two spins have 0.11 and 0.56 states per eV and atom, with root-mean-square velocities of 5.46 and 3.33 × 10⁵ m/s. With one relaxation time, the current's spin polarisation is 31%, in favour of the minority spin."]}, "run_times": {"this_property": ["r²SCAN single point with band energies, 5 runs (8 atoms, 768 k-points, spin-polarised): from 16 s (bands at 84 k-points) to 21 s (bands at 320 k-points) on 16 vCPUs (AMD EPYC), summing to 95 s.", "BoltzTraP2, band interpolation and Boltzmann transport, 3 runs (8 atoms): from 12 s (16 bands, 180 irreducible k-points) to 13 s (16 bands, 432 irreducible k-points) on 4 vCPUs (AMD EPYC), summing to 38 s.", "Together these used 28 vCPU-minutes."]}}